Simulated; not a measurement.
{"formula": "NaCmSiO4", "space_group": "Pnma", "property": "magnetic ordering temperature, exchange couplings and magnons", "method": {"name": "r²SCAN fit to collinear orders' energies, with a classical Monte Carlo", "program": "The DFT code and UppASD 6.0.2", "known_error": "Our tests had too few crystals with such spins to give its error."}, "notes": ["The couplings are from the energies of collinear orders, with the relaxed crystal held. 15 runs were made, in cells of up to 56 atoms. The k-meshes have 12 to 24 points.", "The Curie–Weiss temperature is much rougher than an ordering temperature, and can have the wrong sign where couplings compete.", "With the same couplings, quantum spins S would have mean-field and Curie–Weiss temperatures (S + 1)/S times as large as these classical ones.", "The remaining notes are on the crystal's structure and ground state.", "Nearly all the compounds of Cm from which the hull is built are copies of like elements' compounds, so a missing competing phase is likelier than usual.", "The gap in r²SCAN is typically 20 to 30% too narrow, by our tests.", "With spin–orbit coupling a gap in r²SCAN is usually too narrow, so it needn't be nearer the real one than the gap without.", "r²SCAN can choose the wrong magnetic order, or give one to a crystal that really has none."], "caution": "Some of these results are doubtful; see the notes after them.", "structure": {"cell": {"a": 11.397, "b": 6.615, "c": 5.184}, "sites": [["Na", "4a", 0, 0, 0], ["Cm", "4c", 0.2179, 0.25, 0.4912], ["Si", "4c", 0.4032, 0.25, 0.9298], ["O", "4c", 0.0363, 0.25, 0.682], ["O", "4c", 0.393, 0.25, 0.2401], ["O", "8d", 0.1672, 0.557, 0.2952]], "relaxed_in": "r²SCAN", "starting_structure": "a guess, made by putting other elements into another crystal's structure, with its cell estimated from like compounds, by learned potentials and a fit to DFT's volumes"}, "values": {"neel_temperature_K": null}, "ground_state": {"method": "r²SCAN", "program": "dft", "energy_above_hull_meV_per_atom": 6, "magnetic_order": "antiferromagnetic"}, "notes_on_the_results": {"notes": ["Because of the f moments of Cm, none of the figures below is given as a value.", "They are fitted to E = −Σ J e·e over pairs of unit vectors, so a positive J favours parallel spins. There are 7 couplings, out to 7.2 Å, which take in those of longer bonds. The fit misses the energies by 0.00 meV per spin, where those energies span 3.1 meV per spin. The spins are Cm 7.0 μB, by the orders' net moments. Spin–orbit coupling is left out, and the functional describes the f moments of Cm badly, so what follows may be far from the truth.", "The chief couplings in meV, each with the first atom's number of such neighbours and how their spins lie: Cm–Cm −0.74 (4 at 4.27 Å, opposed), −0.03 (2 at 5.18 Å, parallel), −0.07 (2 at 5.97 Å, opposed), −0.05 (2 at 6.22 Å, parallel), −0.01 (2 at 6.30 Å, parallel), −0.03 (2 at 6.61 Å, parallel), 0.00 (2 at 7.23 Å, opposed).", "All of one atom's couplings add up to: Cm +2.84 meV. In such a sum each counts as positive where it favours this order. In the model, parallel spins lie 3.1 meV per spin above this order, with the structure held.", "In the model this order is stable against every small turn, so no spiral, canting or other order lies lower.", "In a classical Monte Carlo (UppASD) it orders at 5.2 K, against 11 K in mean field. In one direction its order has next to no stiffness, since its layers or chains are hardly coupled or since couplings cancel, and a lone layer or chain of such spins never quite orders. So the Monte Carlo's figure is only an estimate: the temperature at which the order spreads across the finite sample that was simulated, or across one of its layers. Whether and where the real crystal orders would depend on its anisotropy and on quantum fluctuations, which are left out. The Curie–Weiss temperature is −13 K for these classical spins.", "Magnons, by UppASD's linear spin-wave theory without anisotropy: their band is 0.85 meV wide, and long waves travel at 0.43 km/s in the fastest direction and 0.05 in the slowest.", "The remaining notes are on the crystal's structure and ground state.", "The crystal lies 6 meV per atom above another structure of this formula, one built by analogy with a form of NaNdSiO₄, in space group Pna2_1."]}, "run_times": {"this_property": ["r²SCAN single point, 3 runs (28 atoms, 24 k-points, spin-polarised): 93 s to 2.0 min each on 4 vCPUs (Intel Xeon), summing to 5.5 min.", "r²SCAN single point, 12 runs (spin-polarised): from 22 s to 2.4 min (both of those: 56 atoms, 12 k-points) on 16 vCPUs, summing to 13 min.", "UppASD, classical Heisenberg Monte Carlo temperature scan with the model's ground state and spin waves (4 spins and 32 couplings per cell, supercells of some thousands of spins): 33 s on 16 vCPUs (AMD EPYC).", "Together these used 3.9 vCPU-hours."]}}